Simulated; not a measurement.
{"formula": "Ca4Au3In", "space_group": "Pmm2", "property": "orbital make-up of the electronic states", "method": {"name": "r²SCAN, with Löwdin's projections of the states", "program": "our DFT code", "known_error": "In our tests on 61 crystals, our DFT code and VASP agreed within 0.05 eV on a centre and 1 point on a share nine times in ten, but another choice of orbitals often changes a share by 10 to 60% of itself, and typically moves a centre by 0.1 eV, or by 0.3 for an early metal's d and 0.7 for a metal's p."}, "notes": ["Our DFT code projects the states on free atoms' orbitals, made orthogonal by Löwdin's method, and our own script averages over energy, so counts and shares are approximate.", "A shell's centre is the mean energy of the middle 80% of its filled states, over all its element's atoms, and its marks are the means around their 10% and 90% points. Its count includes its share of the bonds, so a formally empty shell has one too.", "Energies are from the Fermi level, and states are counted down to −12 eV, or −17 for In 5s and In 5p. A shell may have gaps between its marks, so its centre is a mean and needn't be a level. Weight in a distant band can pull a mark far out, and the centre too.", "Densities of states are of both spins, and are converged to about 5%, except beside narrow peaks and in dips. Those at the Fermi level are averaged over about 0.1 eV, so beside a steep edge they take in its tail.", "The rest of the states lies in shells that aren't named, such as most elements' outer s, or in no orbital, as between the atoms. Most metals' empty p shells aren't projected on, so their neighbours' counts and shares take in part of that weight.", "The empty d shell of Ca is projected on for the shares, and not for the counts.", "The d shell of Ca is wide enough to take in part of the neighbours' states, so its weight at the Fermi level can be too high.", "These states are calculated without spin–orbit coupling, which would split Au 5d and In 5p."], "values": {"filled_shells": {"Au 5d": {"electrons_per_atom": 9.8, "centre_eV": -4.75, "lower_mark_eV": -5.6, "upper_mark_eV": -4.0}, "In 5s": {"electrons_per_atom": 1.6, "centre_eV": -5.42, "lower_mark_eV": -7.1, "upper_mark_eV": -2.1}, "In 5p": {"electrons_per_atom": 3.0, "centre_eV": -1.71, "lower_mark_eV": -4.8, "upper_mark_eV": -0.3}}, "states_at_the_fermi_level_per_eV_per_atom": 0.59, "mean_states_per_eV_per_atom_in_ranges_from_the_fermi_level": {"−1.5 to 0 eV": 0.41, "−0.3 to 0 eV": 0.53, "0 to 0.3 eV": 0.69, "0 to 1.5 eV": 0.62}, "shares_at_the_fermi_level_percent": {"Ca 3d": 40, "In 5p": 22, "Au 5d": 3, "In 5s": 1, "the rest": 35}, "states_at_the_fermi_level_per_eV_per_atom_of_its_element": {"Ca 3d": 0.47, "Au 5d": 0.041, "In 5s": 0.028, "In 5p": 1.03}}, "structure": {"cell": {"a": 4.035, "b": 4.625, "c": 11.328}, "sites": [["Ca", "1a", 0, 0, 0], ["Ca", "1b", 0, 0.5, 0.3024], ["Ca", "1c", 0.5, 0, 0.5096], ["Ca", "1d", 0.5, 0.5, 0.7809], ["Au", "1a", 0, 0, 0.7259], ["Au", "1b", 0, 0.5, 0.571], ["Au", "1c", 0.5, 0, 0.2291], ["In", "1d", 0.5, 0.5, 0.0764]], "relaxed_in": "r²SCAN", "starting_structure": "a guess, made by putting other elements into a known structure and scaling its cell"}, "ground_state": {"method": "r²SCAN", "program": "our DFT code", "energy_above_hull_meV_per_atom": 41, "magnetic_order": "none"}, "notes_on_the_results": {"notes": ["Within 1.5 eV of the Fermi level the density of states, per eV and atom and averaged over about 0.1 eV, is highest (0.74) at +0.25 eV. Within 1.5 eV of the Fermi level it is lowest (0.27) at the lower end of that range."]}, "run_times": {"this_property": ["Our DFT code, r²SCAN single point with density of states, 2 runs (8 atoms, 288 k-points, 1,344-point k-mesh for the density of states): 34 to 71 s each on 16 vCPUs.", "Of these, the runs added for the analysis of the shells (methods run: r²SCAN) used 9.1 vCPU-minutes.", "Of these, the runs added for the analysis of the Fermi level (methods run: r²SCAN) used 19 vCPU-minutes.", "A calculation may also rest on runs that weren't added for it."]}}